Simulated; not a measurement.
{"formula": "Y9Mg4Ir", "space_group": "P6_3/mmc", "property": "orbital make-up of the electronic states", "method": {"name": "r²SCAN, with Löwdin's projections of the states", "program": "our DFT code", "known_error": "In our tests on 61 crystals, our DFT code and VASP agreed within 0.05 eV on a centre and 1 point on a share nine times in ten, but another choice of orbitals often changes a share by 10 to 60% of itself, and typically moves a centre by 0.1 eV, or by 0.3 for an early metal's d and 0.7 for a metal's p."}, "notes": ["Our DFT code projects the states on free atoms' orbitals, made orthogonal by Löwdin's method, and our own script averages over energy, so counts and shares are approximate.", "A shell's centre is the mean energy of the middle 80% of its filled states, over all its element's atoms, and its marks are the means around their 10% and 90% points. Its count includes its share of the bonds, so a formally empty shell has one too.", "Energies are from the Fermi level, and states are counted down to −12 eV, or −17 for Y 4d. A shell may have gaps between its marks, so its centre is a mean and needn't be a level. Weight in a distant band can pull a mark far out, and the centre too.", "Densities of states are of both spins, and are converged to about 5%, except beside narrow peaks and in dips. Those at the Fermi level are averaged over about 0.1 eV, so beside a steep edge they take in its tail.", "The rest of the states lies in shells that aren't named, such as most elements' outer s, or in no orbital, as between the atoms. Most metals' empty p shells aren't projected on, so their neighbours' counts and shares take in part of that weight.", "The d shell of Y is wide enough to take in part of the neighbours' states, so its weight in the filled states and at the Fermi level can be too high.", "These states are calculated without spin–orbit coupling, which would split Ir 5d."], "caution": "The crystal's structure or ground state is in some doubt; see the notes after the results.", "values": {"filled_shells": {"Y 4d": {"electrons_per_atom": 2.1, "centre_eV": -1.17, "lower_mark_eV": -3.1, "upper_mark_eV": -0.2}, "Ir 5d": {"electrons_per_atom": 8.1, "centre_eV": -3.02, "lower_mark_eV": -3.3, "upper_mark_eV": -2.2}}, "states_at_the_fermi_level_per_eV_per_atom": 0.75, "mean_states_per_eV_per_atom_in_ranges_from_the_fermi_level": {"−1.5 to 0 eV": 0.86, "−0.3 to 0 eV": 1.0, "0 to 0.3 eV": 0.7, "0 to 1.5 eV": 1.07}, "shares_at_the_fermi_level_percent": {"Y 4d": 70, "Ir 5d": 1, "the rest": 28}, "states_at_the_fermi_level_per_eV_per_atom_of_its_element": {"Y 4d": 0.82, "Ir 5d": 0.14}}, "structure": {"cell": {"a": 9.748, "c": 9.78}, "sites": [["Y", "6h", 0.5421, 0.0842, 0.25], ["Y", "12k", 0.2093, 0.4186, 0.06], ["Mg", "2a", 0, 0, 0], ["Mg", "6h", 0.8928, 0.7856, 0.25], ["Ir", "2c", "1/3", "2/3", 0.25]], "relaxed_in": "r²SCAN", "starting_structure": "a guess, made by putting other elements into another crystal's structure, and relaxing or resizing it with learned potentials"}, "ground_state": {"method": "r²SCAN", "program": "our DFT code", "energy_above_hull_meV_per_atom": 0, "magnetic_order": "ferromagnetic", "kind_of_order_is_decided_in_this_method": false}, "notes_on_the_results": {"notes": ["Within 1.5 eV of the Fermi level the density of states, per eV and atom and averaged over about 0.1 eV, is highest (1.45) at −0.40 eV. It stays above half of that from −0.83 to +0.03 eV. Within 1.5 eV of the Fermi level it is lowest (0.55) at −1.05 eV.", "The remaining notes are on the crystal's structure and ground state.", "The magnetic order is undecided, since the lowest states are too close to rank with confidence. DFT often gives a metal weak moments that the real one lacks, so this one's may not be real."]}, "run_times": {"this_property": ["Our DFT code, r²SCAN single point with density of states (28 atoms, 100 k-points, 448-point k-mesh for the density of states, spin-polarised): 3.7 min on 16 vCPUs (Intel Xeon)."]}}